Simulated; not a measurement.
{"material": "R-3m B₆As(10-11) on F-43m DyNiSb(110)", "family": "junctions of semiconductors and insulators", "design": {"substrate": "DyNiSb", "film": "B6As", "fit": 1}, "method": "One abrupt interface between two stoichiometric slabs in vacuum, at 0 K, with the film strained to the substrate. Indices are on the axes of each space group's standard setting. Each crystal was relaxed beforehand in r²SCAN+rVV10 in VASP. The learned potential PET-MAD ranked its faces and endings, and with D3 chose the arrangement, and but for magnetic metals and some other magnets set the film's thinning and inner displacements and each slab's far face, which DFT holds as they are. r²SCAN+rVV10 in our DFT code (PAW, 480 eV, dipole correction) relaxed up to 6 Å on each side of the interface, and the same atoms of each slab alone, for up to three pairs of endings. The values are those of the pair with the highest work of separation less the cost of its two cuts, which is the potential's less what the bare slabs gain in DFT. Band edges are those of the unstrained bulk crystals in HSE06, plus any spin–orbit shift from r²SCAN in VASP, lined up by the atoms' potentials in each slab's middle, and followed to the interface along any field there.", "check_against_measurements": {"summary": "The valence offsets were compared with published measurements on 103 pairs, whatever face was measured, and the conduction offsets on 40, many of them derived from measured gaps. They were 0.91 and 0.93 eV off (root mean square). Half of the valence offsets were within 0.38 eV, but 19 missed by over 1 eV, and the worst by 3.9 eV. Sorted afterwards, those with a face that is said to be made neutral by a partly filled plane, or with a warning of a field, did no better than predicting no change, and those with a gap of over 6 eV were about 1.2 eV off. The work and the dipole are unchecked. About a fifth of the library was added after this comparison: most of its magnets, ordered alloys and semimetals, every crystal of over 24 atoms, and those with Pr, Nd or a noble gas.", "properties": {"valence offset": {"bar": "missed, with a mean error in a change of 0.92 eV, against a bar of 0.35 and 1.76 for predicting no change", "least_change_taken_as_resolved": "0.95 eV"}, "conduction offset": {"bar": "missed, with a mean error in a change of 0.70 eV, against a bar of 0.35 and 1.42 for predicting no change", "least_change_taken_as_resolved": "0.95 eV"}}}, "known_limit": "Where our DFT code holds a lanthanide's 4f shell in the core, it uses pslibrary's PAW files with an added f projector. That projector was set by agreement with VASP, so a repeat in VASP isn't wholly independent.", "warnings": ["The 4f electrons of Dy are held in the core, as for a trivalent atom, by pslibrary's PAW files with an added f projector that was set by agreement with VASP.", "Nothing tests how far the two crystals would react in time, or whether this interface could be grown. Other faces, endings or oxygen contents can give very different values."], "caution": "Some of these results are doubtful; see the notes after them.", "substrate": {"formula": "DyNiSb", "space_group": "F-43m", "lattice_lengths_A": [6.294, 6.294, 6.294], "face": "(110)", "cells_in_the_ending": 1, "outer_planes_before_relaxing": "DyNiSb, DyNiSb at 2.2 Å", "on_the_relaxed_bare_face": "each element's outermost atom lies at a depth of 0.0 Å for Sb, 0.1 Å for Dy and 0.3 Å for Ni", "hse06_gap_eV": 0.43, "r2scan_rvv10_gap_without_spin_orbit_coupling_eV": 0.41, "spin_orbit_coupling_included": true, "bare_ionisation_energy_eV": 3.87, "bare_electron_affinity_eV": 3.44}, "film": {"formula": "B6As", "space_group": "R-3m", "lattice_lengths_A": [6.13, 6.13, 11.879], "face": "(10-11)", "cells_in_the_ending": 1, "outer_planes_before_relaxing": "As, B₂ at 0.5 Å, B₂ at 1.1 Å, B₄ at 1.9 Å", "on_the_relaxed_bare_face": "each element's outermost atom lies at a depth of 0.0 Å for As and 0.8 Å for B", "note": "The lattice lengths are the unstrained crystal's, and the bare levels the strained film's.", "hse06_gap_eV": 3.39, "r2scan_rvv10_gap_without_spin_orbit_coupling_eV": 2.84, "spin_orbit_coupling_included": true, "bare_ionisation_energy_eV": 7.28, "bare_electron_affinity_eV": 3.89}, "fit": "2 cells of B₆As(10-11) on 2 of DyNiSb(110), with [1-210] along [001], in 56.0 Å² and 172 atoms; the film is strained by +2.7% and +2.6% in the plane and −1.0% along its normal", "values": {"valence_offset_eV": -2.11, "conduction_offset_eV": 0.85, "work_of_separation_J_per_m2": 2.46, "shortest_distance_across_A": 2.08, "interface_dipole_eV": 1.3, "alignment": "straddling (type I), with the lower conduction edge in DyNiSb and the higher valence edge in DyNiSb"}, "standard_errors": {}, "definitions": {"valence_offset_eV": "The film's valence edge less the substrate's.", "conduction_offset_eV": "The film's conduction edge less the substrate's.", "work_of_separation_J_per_m2": "The energy to part the interface into two relaxed slabs, with the film still strained.", "shortest_distance_across_A": "The shortest distance between an atom of the substrate and one of the film.", "interface_dipole_eV": "How far joining raises the film's levels against the substrate's, from where a common vacuum level puts them."}, "search": ["the learned potential PET-MAD, with D3's dispersion, relaxed 32 placings, and has a work of separation of 2.69 J/m² for this one", "DyNiSb ends, before relaxing and in one cell of its face, in DyNiSb, DyNiSb at 2.2 Å", "B₆As ends, before relaxing and in one cell of its face, in As, B₂ at 0.5 Å, B₂ at 1.1 Å, B₄ at 1.9 Å", "the potential has no spin, and was given Y in place of Dy"], "other_endings": [], "bonding": "shortest distance across 2.08 Å (B–Ni, the film's atom first); contacts within 1.17 times their covalent radii and 0.7 Å of both atoms' shortest: B–Ni 3.6 per nm² at 2.08 Å, As–Ni 1.8 per nm² at 2.19 Å, B–Sb 3.6 per nm² at 2.48–2.50 Å, B–Dy 16.1 per nm² at 2.57–3.19 Å, As–Dy 8.9 per nm² at 2.85–3.54 Å", "structure": {"cell_A": [[0.0, 6.294, 0.0], [-8.901, 0.0, 0.0], [0.0, 0.0, 53.76]], "symbols": "Dy Ni Sb Dy Ni Sb Dy Ni Sb Dy Ni Sb Dy Ni Sb Dy Ni Sb Dy Ni Sb Dy Ni Sb Dy Ni Sb Dy Ni Sb Dy Ni Sb Dy Ni Sb Dy Ni Sb Dy Ni Sb Dy Ni Sb Dy Ni Sb Dy Ni Sb Dy Ni Sb Dy Ni Sb Dy Ni Sb As B B B B B B B B B B B B As As B B B B B B B B B B B B As As B B B B B B B B B B B B As As B B B B B B B B B B B B As As B B B B B B B B B B B B As As B B B B B B B B B B B B As As B B B B B B B B B B B B As As B B B B B B B B B B B B As", "substrate_atoms": 60, "positions_from_the_learned_potential_A": [[-2.23, 3.19, 6.9], [-4.45, 1.51, 7.09], [-2.23, 0.06, 6.84], [-4.45, 6.29, 9.15], [-2.23, 4.7, 9.15], [-0.0, 3.16, 9.13], [-2.23, 3.15, 11.38], [-0.0, 1.57, 11.38], [-2.23, 0.0, 11.38], [-4.45, 0.0, 13.61], [-2.23, 4.72, 13.61], [-4.45, 3.15, 13.61], [-2.23, 3.15, 15.83], [-4.45, 1.57, 15.83], [-2.23, 0.0, 15.83], [-4.45, 0.0, 18.06], [-2.23, 4.72, 18.06], [-4.45, 3.15, 18.06], [-2.23, 3.15, 20.28], [-4.45, 1.57, 20.28], [-2.23, 0.0, 20.28], [-4.48, 6.29, 22.53], [-2.22, 4.76, 22.42], [-4.51, 3.13, 22.51], [-2.23, 3.08, 24.5], [-4.46, 1.53, 24.83], [-2.22, 0.02, 24.67], [-4.46, 0.24, 27.35], [-2.23, 4.76, 26.5], [-4.18, 3.25, 26.92], [-6.68, 3.19, 6.9], [-0.0, 1.51, 7.09], [-6.68, 0.06, 6.84], [-8.9, 6.29, 9.15], [-6.68, 4.7, 9.15], [-4.45, 3.16, 9.13], [-6.68, 3.15, 11.38], [-4.45, 1.57, 11.38], [-6.68, 0.0, 11.38], [0.0, 0.0, 13.61], [-6.68, 4.72, 13.61], [0.0, 3.15, 13.61], [-6.68, 3.15, 15.83], [0.0, 1.57, 15.83], [-6.68, 0.0, 15.83], [0.0, 0.0, 18.06], [-6.68, 4.72, 18.06], [0.0, 3.15, 18.06], [-6.68, 3.15, 20.28], [0.0, 1.57, 20.28], [-6.68, 0.0, 20.28], [-8.87, 6.29, 22.53], [-6.68, 4.67, 22.6], [-8.84, 3.13, 22.51], [-6.67, 3.08, 24.91], [-8.88, 1.54, 24.83], [-6.68, 6.24, 24.9], [-8.89, 0.25, 27.36], [-6.71, 4.79, 27.23], [-0.27, 3.26, 26.9], [-0.02, 5.26, 46.92], [-5.31, 5.27, 46.07], [-3.65, 5.27, 46.03], [-4.47, 0.46, 45.68], [-4.47, 3.78, 45.68], [-6.03, 4.23, 44.82], [-6.03, 0.01, 44.82], [-2.95, 6.26, 44.75], [-2.95, 4.28, 44.75], [-4.5, 3.84, 43.92], [-4.5, 0.4, 43.92], [-5.43, 5.27, 43.47], [-3.64, 5.27, 43.25], [-0.01, 5.27, 42.87], [-6.69, 5.27, 41.9], [-3.08, 5.27, 41.56], [-1.28, 5.27, 41.32], [-6.67, 3.53, 40.86], [-6.66, 0.72, 40.86], [-3.76, 4.29, 40.06], [-3.77, 6.24, 40.06], [-5.15, 3.1, 39.93], [-5.15, 1.15, 39.93], [-6.7, 0.72, 39.13], [-6.71, 3.53, 39.13], [-3.2, 5.27, 38.67], [-1.39, 5.27, 38.43], [-6.68, 5.27, 38.09], [-4.47, 5.27, 37.1], [-0.86, 5.27, 36.76], [-7.95, 5.27, 36.52], [-4.44, 3.53, 36.07], [-4.43, 0.72, 36.06], [-5.99, 1.14, 35.27], [-5.99, 3.1, 35.27], [-7.37, 6.24, 35.13], [-7.37, 4.29, 35.13], [-4.47, 0.72, 34.33], [-4.48, 3.53, 34.33], [-0.97, 5.27, 33.87], [-8.06, 5.27, 33.64], [-4.45, 5.28, 33.31], [-2.24, 5.3, 32.32], [-7.52, 5.27, 31.95], [-5.7, 5.27, 31.73], [-6.65, 0.39, 31.26], [-6.65, 3.84, 31.32], [-8.19, 4.27, 30.48], [-8.2, 6.24, 30.4], [-5.11, 6.28, 30.33], [-5.12, 4.22, 30.4], [-6.67, 3.75, 29.59], [-6.67, 0.36, 29.52], [-7.52, 5.18, 29.09], [-5.82, 5.18, 29.05], [-2.23, 5.32, 28.62], [-4.47, 2.12, 46.92], [-0.85, 2.12, 46.07], [-8.1, 2.12, 46.03], [-0.02, 3.61, 45.68], [-0.02, 0.63, 45.68], [-1.58, 1.08, 44.82], [-1.58, 3.15, 44.82], [-7.4, 3.11, 44.75], [-7.4, 1.13, 44.75], [-0.04, 0.7, 43.92], [-0.05, 3.55, 43.92], [-0.98, 2.12, 43.47], [-8.09, 2.12, 43.25], [-4.46, 2.12, 42.87], [-2.24, 2.12, 41.9], [-7.53, 2.12, 41.56], [-5.73, 2.12, 41.32], [-2.22, 0.38, 40.86], [-2.21, 3.86, 40.86], [-8.22, 1.14, 40.06], [-8.22, 3.1, 40.06], [-0.7, 6.24, 39.93], [-0.7, 4.29, 39.93], [-2.25, 3.87, 39.13], [-2.26, 0.38, 39.13], [-7.65, 2.12, 38.67], [-5.84, 2.12, 38.43], [-2.23, 2.12, 38.09], [-0.02, 2.12, 37.1], [-5.31, 2.12, 36.76], [-3.5, 2.12, 36.52], [-8.89, 0.38, 36.07], [-8.88, 3.86, 36.06], [-1.54, 4.29, 35.27], [-1.54, 6.24, 35.27], [-2.92, 3.1, 35.13], [-2.92, 1.15, 35.13], [-0.02, 3.87, 34.33], [-0.03, 0.38, 34.33], [-5.42, 2.12, 33.87], [-3.61, 2.12, 33.64], [-0.0, 2.12, 33.32], [-6.7, 2.11, 32.34], [-3.07, 2.13, 31.97], [-1.25, 2.12, 31.76], [-2.2, 3.53, 31.34], [-2.2, 0.74, 31.23], [-3.75, 1.21, 30.41], [-3.74, 3.1, 30.5], [-0.66, 3.14, 30.43], [-0.66, 1.19, 30.33], [-2.22, 0.82, 29.49], [-2.22, 3.61, 29.65], [-3.14, 2.27, 29.01], [-1.29, 2.27, 28.97], [-6.68, 2.08, 28.31]], "relaxed_positions_A": [[-2.23, 3.19, 6.9], [-4.45, 1.51, 7.09], [-2.23, 0.06, 6.84], [-4.45, 6.29, 9.15], [-2.23, 4.7, 9.15], [-0.0, 3.16, 9.13], [-2.23, 3.15, 11.38], [0.0, 1.57, 11.38], [-2.23, 0.0, 11.38], [-4.45, 0.0, 13.61], [-2.23, 4.72, 13.61], [-4.45, 3.15, 13.61], [-2.23, 3.15, 15.83], [-4.45, 1.57, 15.83], [-2.23, 0.0, 15.83], [-4.45, 0.0, 18.06], [-2.23, 4.72, 18.06], [-4.45, 3.15, 18.06], [-2.23, 3.15, 20.28], [-4.45, 1.57, 20.28], [-2.23, 0.0, 20.28], [-4.47, 6.29, 22.53], [-2.23, 4.76, 22.41], [-4.53, 3.14, 22.5], [-2.23, 3.1, 24.46], [-4.47, 1.57, 24.81], [-2.22, 0.05, 24.66], [-4.49, 0.2, 27.28], [-2.23, 4.76, 26.47], [-4.13, 3.2, 26.9], [-6.68, 3.19, 6.9], [-0.0, 1.51, 7.09], [-6.68, 0.06, 6.84], [-8.9, 6.29, 9.15], [-6.68, 4.7, 9.15], [-4.45, 3.16, 9.13], [-6.68, 3.15, 11.38], [-4.45, 1.57, 11.38], [-6.68, 0.0, 11.38], [0.0, 0.0, 13.61], [-6.68, 4.72, 13.61], [0.0, 3.15, 13.61], [-6.68, 3.15, 15.83], [0.0, 1.57, 15.83], [-6.68, 0.0, 15.83], [0.0, 0.0, 18.06], [-6.68, 4.72, 18.06], [0.0, 3.15, 18.06], [-6.68, 3.15, 20.28], [0.0, 1.57, 20.28], [-6.68, 0.0, 20.28], [-8.88, 6.29, 22.52], [-6.68, 4.69, 22.59], [-8.83, 3.14, 22.5], [-6.67, 3.1, 24.93], [-8.88, 1.58, 24.8], [-6.68, 6.26, 24.86], [-8.86, 0.22, 27.3], [-6.73, 4.83, 27.18], [-0.32, 3.23, 26.88], [-0.02, 5.27, 46.93], [-5.31, 5.27, 46.08], [-3.65, 5.28, 46.04], [-4.47, 0.47, 45.69], [-4.47, 3.78, 45.69], [-6.03, 4.24, 44.83], [-6.03, 0.02, 44.83], [-2.95, 6.26, 44.75], [-2.95, 4.29, 44.75], [-4.5, 3.85, 43.93], [-4.5, 0.41, 43.93], [-5.43, 5.28, 43.47], [-3.64, 5.27, 43.26], [-0.01, 5.28, 42.88], [-6.69, 5.27, 41.91], [-3.08, 5.27, 41.57], [-1.28, 5.27, 41.33], [-6.67, 3.53, 40.87], [-6.66, 0.72, 40.87], [-3.77, 4.3, 40.07], [-3.77, 6.25, 40.07], [-5.15, 3.1, 39.94], [-5.15, 1.15, 39.94], [-6.7, 0.73, 39.14], [-6.71, 3.54, 39.14], [-3.2, 5.28, 38.68], [-1.39, 5.28, 38.44], [-6.68, 5.28, 38.1], [-4.47, 5.27, 37.11], [-0.86, 5.27, 36.77], [-7.95, 5.27, 36.53], [-4.44, 3.53, 36.07], [-4.43, 0.72, 36.07], [-5.99, 1.15, 35.28], [-5.99, 3.1, 35.28], [-7.37, 6.25, 35.14], [-7.37, 4.3, 35.14], [-4.47, 0.73, 34.34], [-4.48, 3.54, 34.34], [-0.97, 5.28, 33.88], [-8.06, 5.28, 33.64], [-4.44, 5.29, 33.3], [-2.23, 5.31, 32.31], [-7.51, 5.27, 31.95], [-5.69, 5.27, 31.73], [-6.64, 0.4, 31.24], [-6.64, 3.84, 31.31], [-8.19, 4.27, 30.48], [-8.2, 6.23, 30.41], [-5.1, 6.26, 30.33], [-5.12, 4.22, 30.4], [-6.67, 3.73, 29.59], [-6.67, 0.35, 29.52], [-7.51, 5.17, 29.08], [-5.82, 5.16, 29.03], [-2.23, 5.34, 28.58], [-4.47, 2.12, 46.93], [-0.86, 2.13, 46.08], [-8.1, 2.13, 46.04], [-0.02, 3.62, 45.69], [-0.02, 0.64, 45.69], [-1.58, 1.09, 44.83], [-1.58, 3.16, 44.83], [-7.4, 3.12, 44.75], [-7.4, 1.14, 44.75], [-0.05, 0.7, 43.93], [-0.05, 3.55, 43.93], [-0.98, 2.13, 43.47], [-8.09, 2.13, 43.26], [-4.46, 2.13, 42.88], [-2.24, 2.13, 41.91], [-7.53, 2.13, 41.57], [-5.73, 2.13, 41.33], [-2.22, 0.39, 40.87], [-2.21, 3.87, 40.87], [-8.22, 1.15, 40.07], [-8.22, 3.1, 40.07], [-0.7, 6.25, 39.94], [-0.7, 4.3, 39.94], [-2.25, 3.87, 39.14], [-2.26, 0.39, 39.14], [-7.65, 2.13, 38.68], [-5.84, 2.13, 38.44], [-2.23, 2.13, 38.1], [-0.02, 2.13, 37.11], [-5.31, 2.13, 36.77], [-3.5, 2.13, 36.53], [-8.89, 0.39, 36.07], [-8.88, 3.87, 36.07], [-1.54, 4.3, 35.28], [-1.54, 6.25, 35.28], [-2.92, 3.11, 35.14], [-2.92, 1.15, 35.14], [-0.02, 3.87, 34.34], [-0.03, 0.39, 34.34], [-5.42, 2.13, 33.88], [-3.61, 2.13, 33.64], [0.01, 2.12, 33.32], [-6.69, 2.11, 32.33], [-3.06, 2.14, 31.97], [-1.24, 2.14, 31.76], [-2.19, 3.55, 31.32], [-2.19, 0.75, 31.23], [-3.74, 1.22, 30.41], [-3.74, 3.11, 30.49], [-0.66, 3.15, 30.42], [-0.65, 1.2, 30.34], [-2.21, 0.82, 29.48], [-2.21, 3.62, 29.62], [-3.13, 2.27, 28.99], [-1.28, 2.28, 28.95], [-6.68, 2.06, 28.31]], "largest_force_eV_per_A": 0.034}, "notes_on_the_results": {"warnings": ["The slab of B₆As carries a field, by which its levels are put 0.14 eV lower at the interface than in its middle. The values are less sure for that.", "Alone, the slab of B₆As has states deep in its gap, as a face that isn't fully reconstructed does. Its bare levels, the dipole and the work may therefore be far from a real surface's, and so may the line-up where the crystals hardly bond.", "The joined cell has next to no gap in r²SCAN, so the offsets depend on how the states there are filled."]}, "run_times": ["structure search with the learned potential PET-MAD and D3 (172 atoms): 418 s on 16 vCPUs (AMD EPYC).", "r²SCAN+rVV10 potentials and edges of a bulk crystal in our DFT code, 2 runs (3 to 14 atoms): 6 s each on 16 vCPUs (AMD EPYC).", "HSE06 band edges of a bulk crystal in our DFT code (3 atoms): 20 s on 16 vCPUs (AMD EPYC).", "HSE06 band edges of a bulk crystal in our DFT code (14 atoms): 7 s on 16 vCPUs (AMD EPYC).", "r²SCAN+rVV10 relaxation of a slab in our DFT code, 3 runs (60 to 172 atoms): 80 to 1,024 s each on 16 vCPUs (AMD EPYC, Intel Xeon).", "r²SCAN+rVV10 single point of a slab in our DFT code, 3 runs (60 to 172 atoms): 96 to 632 s each on 16 vCPUs (AMD EPYC, Intel Xeon)."]}